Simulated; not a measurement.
{"material": "Pmn2₁ Ag₃PSe₄(010) on P-6m2 InSe(0001)", "family": "junctions of semiconductors and insulators", "design": {"substrate": "InSe P-6m2", "film": "Ag3PSe4", "fit": 1}, "method": "One abrupt interface between two stoichiometric slabs in vacuum, at 0 K, with the film strained to the substrate. Indices are on the axes of each space group's standard setting. Each crystal was relaxed beforehand in r²SCAN+rVV10 in VASP. The learned potential PET-MAD ranked its faces and endings, and with D3 chose the arrangement, and but for magnetic metals and some other magnets set the film's thinning and inner displacements and each slab's far face, which DFT holds as they are. r²SCAN+rVV10 in our DFT code (PAW, 480 eV, dipole correction) relaxed up to 6 Å on each side of the interface, and the same atoms of each slab alone, for up to three pairs of endings. The values are those of the pair with the highest work of separation less the cost of its two cuts, which is the potential's less what the bare slabs gain in DFT. Band edges are those of the unstrained bulk crystals in HSE06, plus any spin–orbit shift from r²SCAN in VASP, lined up by the atoms' potentials in each slab's middle, and followed to the interface along any field there.", "check_against_measurements": {"summary": "The valence offsets were compared with published measurements on 103 pairs, whatever face was measured, and the conduction offsets on 40, many of them derived from measured gaps. They were 0.91 and 0.93 eV off (root mean square). Half of the valence offsets were within 0.38 eV, but 19 missed by over 1 eV, and the worst by 3.9 eV. Sorted afterwards, those with a face that is said to be made neutral by a partly filled plane, or with a warning of a field, did no better than predicting no change, and those with a gap of over 6 eV were about 1.2 eV off. The work and the dipole are unchecked. About a fifth of the library was added after this comparison: most of its magnets, ordered alloys and semimetals, every crystal of over 24 atoms, and those with Pr, Nd or a noble gas.", "properties": {"valence offset": {"bar": "missed, with a mean error in a change of 0.92 eV, against a bar of 0.35 and 1.76 for predicting no change", "least_change_taken_as_resolved": "0.95 eV"}, "conduction offset": {"bar": "missed, with a mean error in a change of 0.70 eV, against a bar of 0.35 and 1.42 for predicting no change", "least_change_taken_as_resolved": "0.95 eV"}}}, "warnings": ["Nothing tests how far the two crystals would react in time, or whether this interface could be grown. Other faces, endings or oxygen contents can give very different values."], "substrate": {"formula": "InSe", "space_group": "P-6m2", "lattice_lengths_A": [4.026, 4.026, 16.891], "face": "(0001)", "cells_in_the_ending": 1, "outer_planes_before_relaxing": "Se, In at 1.3 Å", "on_the_relaxed_bare_face": "each element's outermost atom lies at a depth of 0.0 Å for Se and 1.3 Å for In", "hse06_gap_eV": 1.1, "r2scan_rvv10_gap_without_spin_orbit_coupling_eV": 0.79, "spin_orbit_coupling_included": true, "bare_ionisation_energy_eV": 5.66, "bare_electron_affinity_eV": 4.56}, "film": {"formula": "Ag3PSe4", "space_group": "Pmn2_1", "lattice_lengths_A": [7.972, 7.166, 6.817], "face": "(010)", "cells_in_the_ending": 1, "outer_planes_before_relaxing": "Se₂, Ag₂ at 0.3 Å, PSe at 1.1 Å, Ag at 1.4 Å", "on_the_relaxed_bare_face": "each element's outermost atom lies at a depth of 0.0 Å for Se, 1.1 Å for Ag and 1.1 Å for P", "note": "The lattice lengths are the unstrained crystal's, and the bare levels the strained film's.", "hse06_gap_eV": 1.33, "r2scan_rvv10_gap_without_spin_orbit_coupling_eV": 0.7, "spin_orbit_coupling_included": true, "bare_ionisation_energy_eV": 5.77, "bare_electron_affinity_eV": 4.44}, "fit": "1 cell of Ag₃PSe₄(010) on 4 of InSe(0001), with [001] along [1-100], in 56.1 Å² and 128 atoms; the film is strained by +2.3% and +1.0% in the plane and −1.9% along its normal", "values": {"valence_offset_eV": 0.01, "conduction_offset_eV": 0.24, "work_of_separation_J_per_m2": 0.26, "shortest_distance_across_A": 3.52, "interface_dipole_eV": 0.12, "alignment": "between types I and II, as the two valence edges are nearly level"}, "standard_errors": {}, "definitions": {"valence_offset_eV": "The film's valence edge less the substrate's.", "conduction_offset_eV": "The film's conduction edge less the substrate's.", "work_of_separation_J_per_m2": "The energy to part the interface into two relaxed slabs, with the film still strained.", "shortest_distance_across_A": "The shortest distance between an atom of the substrate and one of the film.", "interface_dipole_eV": "How far joining raises the film's levels against the substrate's, from where a common vacuum level puts them."}, "search": ["the learned potential PET-MAD, with D3's dispersion, relaxed 32 placings, and has a work of separation of 0.25 J/m² for this one", "InSe ends, before relaxing and in one cell of its face, in Se, In at 1.3 Å", "Ag₃PSe₄ ends, before relaxing and in one cell of its face, in Se₂, Ag₂ at 0.3 Å, PSe at 1.1 Å, Ag at 1.4 Å"], "other_endings": [], "bonding": "shortest distance across 3.52 Å (Se–Se, the film's atom first); contacts within 1.17 times their covalent radii and 0.7 Å of both atoms' shortest: none", "structure": {"cell_A": [[0.0, 6.973, 0.0], [-8.052, 0.0, 0.0], [0.0, 0.0, 76.8]], "symbols": "Se In In Se Se In In Se Se In In Se Se In In Se Se In In Se Se In In Se Se In In Se Se In In Se Se In In Se Se In In Se Se In In Se Se In In Se Se In In Se Se In In Se Se In In Se Se In In Se Se Se Ag Ag Se P Ag Se Se Ag P Se Ag Ag Se Se Se Se Ag Ag Se P Ag Se Se Ag P Se Ag Ag Se Se Se Se Ag Ag Se P Ag Se Se Ag P Se Ag Ag Se Se Se Se Ag Ag Se P Ag Se Se Ag P Se Ag Ag Se Se", "substrate_atoms": 64, "positions_from_the_learned_potential_A": [[-4.02, 0.01, 8.64], [-4.02, 2.33, 9.91], [-4.03, 2.32, 12.7], [-4.03, 0.0, 13.97], [-2.01, 1.16, 17.09], [-4.03, 0.0, 18.36], [-4.03, 0.0, 21.15], [-2.01, 1.16, 22.41], [-4.03, 0.0, 25.54], [-4.03, 2.32, 26.8], [-4.03, 2.32, 29.59], [-4.03, 0.0, 30.86], [-2.01, 1.16, 33.98], [-4.03, 6.97, 35.24], [-4.05, 6.95, 38.02], [-2.02, 1.12, 39.24], [-6.03, 3.49, 8.64], [-6.03, 5.82, 9.91], [-6.04, 5.81, 12.7], [-6.04, 3.49, 13.97], [-4.03, 4.65, 17.09], [-6.04, 3.49, 18.36], [-6.04, 3.49, 21.15], [-4.03, 4.65, 22.41], [-6.04, 3.49, 25.54], [-6.04, 5.81, 26.8], [-6.04, 5.81, 29.59], [-6.04, 3.49, 30.86], [-4.03, 4.65, 33.98], [-6.04, 3.49, 35.25], [-6.04, 3.48, 38.06], [-4.03, 4.65, 39.35], [-8.05, 0.01, 8.64], [-8.05, 2.33, 9.91], [0.0, 2.32, 12.7], [0.0, 0.0, 13.97], [-6.04, 1.16, 17.09], [0.0, 0.0, 18.36], [0.0, 0.0, 21.15], [-6.04, 1.16, 22.41], [0.0, 0.0, 25.54], [0.0, 2.32, 26.8], [0.0, 2.32, 29.59], [0.0, 0.0, 30.86], [-6.04, 1.16, 33.98], [-8.05, 6.97, 35.24], [-8.04, 6.95, 38.02], [-6.04, 1.15, 39.3], [-2.01, 3.49, 8.64], [-2.01, 5.82, 9.91], [-2.01, 5.81, 12.7], [-2.01, 3.49, 13.97], [0.0, 4.65, 17.09], [-2.01, 3.49, 18.36], [-2.01, 3.49, 21.15], [0.0, 4.65, 22.41], [-2.01, 3.49, 25.54], [-2.01, 5.81, 26.8], [-2.01, 5.81, 29.59], [-2.01, 3.49, 30.86], [0.0, 4.65, 33.98], [-2.01, 3.49, 35.26], [-2.01, 3.49, 38.07], [-8.05, 4.66, 39.35], [-4.24, 5.49, 68.15], [-7.83, 5.48, 68.16], [-3.97, 0.79, 67.05], [-0.05, 0.8, 67.07], [-6.03, 2.55, 67.23], [-6.04, 4.78, 67.04], [-2.01, 5.23, 66.67], [-2.01, 2.29, 66.28], [-6.04, 5.7, 64.99], [-6.05, 1.49, 64.79], [-2.0, 1.35, 64.27], [-2.0, 6.08, 64.17], [-4.18, 4.62, 63.53], [-7.87, 4.6, 63.52], [-3.83, 2.04, 63.22], [-0.19, 2.05, 63.2], [-4.22, 5.55, 61.02], [-7.86, 5.53, 61.0], [-3.84, 1.13, 60.7], [-0.15, 1.12, 60.69], [-6.02, 2.6, 60.0], [-6.03, 4.83, 59.91], [-2.04, 5.04, 59.61], [-2.0, 2.29, 59.29], [-6.04, 5.78, 57.9], [-6.06, 1.55, 57.59], [-2.0, 1.34, 57.28], [-2.0, 6.09, 57.19], [-4.18, 4.62, 56.5], [-7.87, 4.6, 56.49], [-3.83, 2.04, 56.19], [-0.19, 2.05, 56.16], [-4.22, 5.55, 53.99], [-7.86, 5.53, 53.97], [-3.84, 1.13, 53.67], [-0.15, 1.12, 53.65], [-6.02, 2.6, 52.97], [-6.03, 4.83, 52.88], [-2.04, 5.04, 52.58], [-2.0, 2.29, 52.26], [-6.04, 5.78, 50.87], [-6.06, 1.55, 50.55], [-2.0, 1.34, 50.25], [-2.0, 6.09, 50.16], [-4.18, 4.62, 49.46], [-7.87, 4.6, 49.46], [-3.83, 2.04, 49.16], [-0.19, 2.05, 49.13], [-4.22, 5.55, 46.96], [-7.86, 5.53, 46.94], [-3.84, 1.13, 46.64], [-0.15, 1.12, 46.62], [-6.02, 2.62, 46.02], [-6.03, 4.84, 45.88], [-2.02, 4.99, 45.36], [-2.0, 2.24, 45.22], [-6.04, 5.81, 43.87], [-6.06, 1.73, 43.56], [-2.02, 1.32, 43.17], [-2.02, 6.06, 42.94], [-4.11, 4.36, 42.97], [-7.98, 4.37, 42.97], [-3.84, 2.0, 42.08], [-0.19, 2.01, 42.07]], "relaxed_positions_A": [[-4.02, 0.01, 8.64], [-4.02, 2.33, 9.91], [-4.03, 2.32, 12.7], [-4.03, 0.0, 13.97], [-2.01, 1.16, 17.09], [-4.03, 0.0, 18.36], [-4.03, 0.0, 21.15], [-2.01, 1.16, 22.41], [-4.03, 0.0, 25.54], [-4.03, 2.32, 26.8], [-4.03, 2.32, 29.59], [-4.03, 0.0, 30.86], [-2.01, 1.16, 33.98], [-4.03, 6.97, 35.24], [-4.05, 6.95, 38.01], [-2.02, 1.12, 39.22], [-6.03, 3.49, 8.64], [-6.03, 5.82, 9.91], [-6.04, 5.81, 12.7], [-6.04, 3.49, 13.97], [-4.03, 4.65, 17.09], [-6.04, 3.49, 18.36], [-6.04, 3.49, 21.15], [-4.03, 4.65, 22.41], [-6.04, 3.49, 25.54], [-6.04, 5.81, 26.8], [-6.04, 5.81, 29.59], [-6.04, 3.49, 30.86], [-4.03, 4.65, 33.98], [-6.04, 3.49, 35.25], [-6.04, 3.49, 38.05], [-4.04, 4.65, 39.34], [-8.05, 0.01, 8.64], [-8.05, 2.33, 9.91], [0.0, 2.32, 12.7], [0.0, 0.0, 13.97], [-6.04, 1.16, 17.09], [0.0, 0.0, 18.36], [0.0, 0.0, 21.15], [-6.04, 1.16, 22.41], [0.0, 0.0, 25.54], [0.0, 2.32, 26.8], [0.0, 2.32, 29.59], [0.0, 0.0, 30.86], [-6.04, 1.16, 33.98], [-8.05, 6.97, 35.24], [-8.04, 6.95, 38.01], [-6.04, 1.15, 39.3], [-2.01, 3.49, 8.64], [-2.01, 5.82, 9.91], [-2.01, 5.81, 12.7], [-2.01, 3.49, 13.97], [0.0, 4.65, 17.09], [-2.01, 3.49, 18.36], [-2.01, 3.49, 21.15], [0.0, 4.65, 22.41], [-2.01, 3.49, 25.54], [-2.01, 5.81, 26.8], [-2.01, 5.81, 29.59], [-2.01, 3.49, 30.86], [0.0, 4.65, 33.98], [-2.01, 3.49, 35.26], [-2.01, 3.49, 38.06], [-8.04, 4.66, 39.33], [-4.25, 5.48, 68.14], [-7.84, 5.48, 68.15], [-3.97, 0.79, 67.04], [-0.05, 0.8, 67.05], [-6.04, 2.54, 67.22], [-6.04, 4.78, 67.03], [-2.01, 5.23, 66.66], [-2.01, 2.29, 66.27], [-6.04, 5.7, 64.97], [-6.05, 1.49, 64.78], [-2.01, 1.34, 64.26], [-2.01, 6.08, 64.16], [-4.19, 4.61, 63.51], [-7.88, 4.6, 63.51], [-3.84, 2.04, 63.21], [-0.19, 2.05, 63.18], [-4.22, 5.55, 61.01], [-7.86, 5.52, 60.99], [-3.85, 1.12, 60.69], [-0.15, 1.12, 60.67], [-6.02, 2.6, 59.99], [-6.04, 4.83, 59.9], [-2.05, 5.04, 59.59], [-2.01, 2.29, 59.28], [-6.04, 5.77, 57.88], [-6.07, 1.55, 57.57], [-2.01, 1.34, 57.26], [-2.0, 6.08, 57.18], [-4.19, 4.61, 56.48], [-7.88, 4.6, 56.48], [-3.84, 2.04, 56.18], [-0.19, 2.05, 56.15], [-4.22, 5.55, 53.98], [-7.86, 5.52, 53.96], [-3.85, 1.12, 53.66], [-0.15, 1.12, 53.64], [-6.02, 2.6, 52.95], [-6.04, 4.83, 52.86], [-2.05, 5.04, 52.56], [-2.01, 2.29, 52.25], [-6.04, 5.77, 50.85], [-6.07, 1.55, 50.54], [-2.01, 1.34, 50.23], [-2.0, 6.08, 50.15], [-4.19, 4.61, 49.45], [-7.88, 4.6, 49.44], [-3.84, 2.04, 49.15], [-0.19, 2.05, 49.12], [-4.22, 5.55, 46.94], [-7.86, 5.52, 46.93], [-3.85, 1.12, 46.62], [-0.15, 1.12, 46.61], [-6.03, 2.61, 46.01], [-6.04, 4.84, 45.86], [-2.03, 5.01, 45.38], [-2.01, 2.27, 45.23], [-6.04, 5.82, 43.86], [-6.05, 1.69, 43.54], [-2.01, 1.35, 43.19], [-2.01, 6.08, 42.95], [-4.08, 4.4, 42.94], [-8.0, 4.4, 42.94], [-3.85, 2.01, 42.1], [-0.19, 2.02, 42.1]], "largest_force_eV_per_A": 0.036}, "run_times": ["structure search with the learned potential PET-MAD and D3 (128 atoms): 202 s on 16 vCPUs (AMD EPYC).", "r²SCAN+rVV10 potentials and edges of a bulk crystal in our DFT code, 2 runs (8 to 16 atoms): 7 to 12 s each on 16 vCPUs (AMD EPYC).", "HSE06 band edges of a bulk crystal in our DFT code, 2 runs (8 to 16 atoms): 10 to 16 s each on 16 vCPUs (AMD EPYC).", "r²SCAN+rVV10 relaxation of a slab in our DFT code, 3 runs (64 to 128 atoms): 46 to 243 s each on 16 vCPUs (AMD EPYC, Intel Xeon).", "r²SCAN+rVV10 single point of a slab in our DFT code, 3 runs (64 to 128 atoms): 107 to 551 s each on 16 vCPUs (Intel Xeon)."]}